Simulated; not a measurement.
{"series": "Wet etching of GeH₂(GeH₃)–GeH₃ by H₂O₂, as an oxidant", "what_changes": "the number of explicit waters", "about": "These values are gathered from the members' own records, and the series may have further members that aren't given here. A pair of members is compared in the methods that have both. The methods disagree on it if two put it in opposite orders, each by more than any stated margin, and it's otherwise too close to tell if one is within that margin. Signs are counted likewise. A percentage is null where the mean size is within the margin. Agreement between methods doesn't show that they're right.", "quantities": [{"quantity": "the free-energy barrier at 25 °C, in kJ/mol, as the largest rise from the separate reactants, their complex or an intermediate", "methods_and_checks": ["Each cluster is a free molecule, whose name gives the bond that breaks after a dash, or as atoms 1 and 2 of its SMILES, and one step's rate isn't a film's etch rate. The functionals' values are def2-TZVPD single points by PySCF 2.15.1, in SMD water unless another continuum is named, on B3LYP-D4's structures, which a learned potential proposed, and with B3LYP-D4's vibrations. Any CCSD(T) is Psi4 1.11's DLPNO, with MP2's correction to the basis limit and ωB97M-V's solvation. The separate reactants are the cluster alone, and the etchant with its waters, each at 1 mol/L but for water, which is pure. Every method's barrier is along the path whose top is the lowest found by ωB97M-V, though it may start from a minimum beside that path, and every method's highest free energy is on that same path, which needn't be the lowest by the other methods. These calculations missed their check against measurements. ωB97M-V's barriers are 13 kJ/mol (17%) off on average for molecules in water, and order 49 of 53 clearly different pairs rightly, but its differences are about as far off as the measured ones are large. Against films' etch rates it's 27 kJ/mol (30%) off for Si, Ge and their compounds, and 44 (54%) too low for metals' oxides. It orders only 24 of 35 clear pairs of films rightly, and wrongly makes nitride faster than silica in dilute HF, and Ge slower than Si in H₂O₂.", "In our oxidations by peroxides, ωB97M-V is on average 14 kJ/mol (about 12% of the barrier) above CCSD(T) at 100 highest saddles whose O–O is over 1.7 Å, by up to 49, but on average level with it at 292 shorter ones. So a barrier with a long O–O is probably too high, and its choice between two mechanisms with unlike O–O lengths is unreliable.", "The products' complex is the lowest oxidised form that was found, which may lie further steps beyond the last saddle."], "members": [{"member": "no further water molecules", "note": "Oxidation in one step. Its record lists a doubt.", "ωB97M-V": 188.6, "PBE0-D3(BJ)": 158.0, "r²SCAN-D4": 114.3, "LC-ωPBE-D3(BJ)": 221.5, "ωB97M-V in C-PCM": 193.5}, {"member": "1 further water molecule", "note": "Oxidation in one step. Its record lists a doubt.", "ωB97M-V": 181.5, "LC-ωPBE-D3(BJ)": 204.9, "ωB97M-V in C-PCM": 185.8}, {"member": "2 further water molecules", "note": "Oxidation in one step. Its record lists a doubt.", "ωB97M-V": 174.6, "PBE0-D3(BJ)": 166.5, "LC-ωPBE-D3(BJ)": 198.6, "ωB97M-V in C-PCM": 179.4}, {"member": "3 further water molecules", "note": "Oxidation in one step. Its record lists a doubt.", "ωB97M-V": 177.0, "LC-ωPBE-D3(BJ)": 201.9, "ωB97M-V in C-PCM": 180.3}, {"member": "4 further water molecules", "note": "Oxidation in one step. Its record lists a doubt.", "ωB97M-V": 166.3, "PBE0-D3(BJ)": 155.7, "LC-ωPBE-D3(BJ)": 189.1, "ωB97M-V in C-PCM": 168.3}, {"member": "6 further water molecules", "note": "Oxidation in one step. Its record lists a doubt.", "ωB97M-V": 177.7, "PBE0-D3(BJ)": 168.7, "LC-ωPBE-D3(BJ)": 204.2, "ωB97M-V in C-PCM": 184.8}]}, {"quantity": "the path's highest free energy above the separate reactants at 25 °C, in kJ/mol", "methods_and_checks": ["Each cluster is a free molecule, whose name gives the bond that breaks after a dash, or as atoms 1 and 2 of its SMILES, and one step's rate isn't a film's etch rate. The functionals' values are def2-TZVPD single points by PySCF 2.15.1, in SMD water unless another continuum is named, on B3LYP-D4's structures, which a learned potential proposed, and with B3LYP-D4's vibrations. Any CCSD(T) is Psi4 1.11's DLPNO, with MP2's correction to the basis limit and ωB97M-V's solvation. The separate reactants are the cluster alone, and the etchant with its waters, each at 1 mol/L but for water, which is pure. Every method's barrier is along the path whose top is the lowest found by ωB97M-V, though it may start from a minimum beside that path, and every method's highest free energy is on that same path, which needn't be the lowest by the other methods. These calculations missed their check against measurements. ωB97M-V's barriers are 13 kJ/mol (17%) off on average for molecules in water, and order 49 of 53 clearly different pairs rightly, but its differences are about as far off as the measured ones are large. Against films' etch rates it's 27 kJ/mol (30%) off for Si, Ge and their compounds, and 44 (54%) too low for metals' oxides. It orders only 24 of 35 clear pairs of films rightly, and wrongly makes nitride faster than silica in dilute HF, and Ge slower than Si in H₂O₂.", "In our oxidations by peroxides, ωB97M-V is on average 14 kJ/mol (about 12% of the barrier) above CCSD(T) at 100 highest saddles whose O–O is over 1.7 Å, by up to 49, but on average level with it at 292 shorter ones. So a barrier with a long O–O is probably too high, and its choice between two mechanisms with unlike O–O lengths is unreliable.", "The products' complex is the lowest oxidised form that was found, which may lie further steps beyond the last saddle."], "members": [{"member": "no further water molecules", "ωB97M-V": 188.6, "PBE0-D3(BJ)": 158.0, "r²SCAN-D4": 114.3, "LC-ωPBE-D3(BJ)": 221.5, "ωB97M-V in C-PCM": 193.5}, {"member": "1 further water molecule", "ωB97M-V": 181.5, "LC-ωPBE-D3(BJ)": 204.9, "ωB97M-V in C-PCM": 185.8}, {"member": "2 further water molecules", "ωB97M-V": 174.6, "PBE0-D3(BJ)": 166.5, "LC-ωPBE-D3(BJ)": 198.6, "ωB97M-V in C-PCM": 179.4}, {"member": "3 further water molecules", "ωB97M-V": 177.0, "LC-ωPBE-D3(BJ)": 201.9, "ωB97M-V in C-PCM": 180.3}, {"member": "4 further water molecules", "ωB97M-V": 166.3, "PBE0-D3(BJ)": 155.7, "LC-ωPBE-D3(BJ)": 189.1, "ωB97M-V in C-PCM": 168.3}, {"member": "6 further water molecules", "ωB97M-V": 177.7, "PBE0-D3(BJ)": 168.7, "LC-ωPBE-D3(BJ)": 204.2, "ωB97M-V in C-PCM": 184.8}]}]}